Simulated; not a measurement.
{"material": "R3m BaTiO₃(11-20) on P2₁/c Ba₃As₁₄(010)", "family": "junctions of semiconductors and insulators", "design": {"substrate": "Ba3As14", "film": "BaTiO3 R3m", "fit": 1}, "method": "One abrupt interface between two stoichiometric slabs in vacuum, at 0 K, with the film strained to the substrate. Indices are on the axes of each space group's standard setting. Each crystal was relaxed beforehand in r²SCAN+rVV10 in VASP. The learned potential PET-MAD ranked its faces and endings, and with D3 chose the arrangement, and but for magnetic metals and some other magnets set the film's thinning and inner displacements and each slab's far face, which DFT holds as they are. r²SCAN+rVV10 in our DFT code (PAW, 480 eV, dipole correction) relaxed up to 6 Å on each side of the interface, and the same atoms of each slab alone, for up to three pairs of endings. The values are those of the pair with the highest work of separation less the cost of its two cuts, which is the potential's less what the bare slabs gain in DFT. Band edges are those of the unstrained bulk crystals in HSE06, plus any spin–orbit shift from r²SCAN in VASP, lined up by the atoms' potentials in each slab's middle, and followed to the interface along any field there.", "check_against_measurements": {"summary": "The valence offsets were compared with published measurements on 103 pairs, whatever face was measured, and the conduction offsets on 40, many of them derived from measured gaps. They were 0.91 and 0.93 eV off (root mean square). Half of the valence offsets were within 0.38 eV, but 19 missed by over 1 eV, and the worst by 3.9 eV. Sorted afterwards, those with a face that is said to be made neutral by a partly filled plane, or with a warning of a field, did no better than predicting no change, and those with a gap of over 6 eV were about 1.2 eV off. The work and the dipole are unchecked. About a fifth of the library was added after this comparison: most of its magnets, ordered alloys and semimetals, every crystal of over 24 atoms, and those with Pr, Nd or a noble gas.", "properties": {"valence offset": {"bar": "missed, with a mean error in a change of 0.92 eV, against a bar of 0.35 and 1.76 for predicting no change", "least_change_taken_as_resolved": "0.95 eV"}, "conduction offset": {"bar": "missed, with a mean error in a change of 0.70 eV, against a bar of 0.35 and 1.42 for predicting no change", "least_change_taken_as_resolved": "0.95 eV"}}}, "warnings": ["Only those faces of Ba₃As₁₄ that have small cells were tried, so it may have one of lower energy.", "Nothing tests how far the two crystals would react in time, or whether this interface could be grown. Other faces, endings or oxygen contents can give very different values."], "caution": "Some of these results are doubtful; see the notes after them.", "substrate": {"formula": "Ba3As14", "space_group": "P2_1/c", "lattice_lengths_A": [6.878, 13.681, 12.175], "face": "(010)", "cells_in_the_ending": 1, "outer_planes_before_relaxing": "As, As at 0.8 Å, As at 1.3 Å, BaAs at 1.8 Å (the cut goes through a plane of As₂, and leaves it partly filled, with As)", "on_the_relaxed_bare_face": "each element's outermost atom lies at a depth of 0.0 Å for As and 2.1 Å for Ba", "hse06_gap_eV": 1.76, "r2scan_rvv10_gap_without_spin_orbit_coupling_eV": 1.4, "spin_orbit_coupling_included": true, "bare_ionisation_energy_eV": 5.55, "bare_electron_affinity_eV": 3.79}, "film": {"formula": "BaTiO3", "space_group": "R3m", "lattice_lengths_A": [5.654, 5.654, 6.944], "face": "(11-20)", "cells_in_the_ending": 1, "outer_planes_before_relaxing": "O, BaTiO at 1.4 Å, O₂ at 2.8 Å (the cut goes through a plane of O₂, and leaves it partly filled, with O)", "on_the_relaxed_bare_face": "each element's outermost atom lies at a depth of 0.0 Å for O, 1.0 Å for Ba and 1.2 Å for Ti", "note": "The lattice lengths are the unstrained crystal's, and the bare levels the strained film's.", "hse06_gap_eV": 3.67, "r2scan_rvv10_gap_without_spin_orbit_coupling_eV": 2.6, "spin_orbit_coupling_included": true, "bare_ionisation_energy_eV": 7.06, "bare_electron_affinity_eV": 3.39}, "fit": "3 cells of BaTiO₃(11-20) on 1 of Ba₃As₁₄(010), with [2-201] along [100], in 69.2 Å² and 173 atoms; the film is strained by +2.5% and −0.7% in the plane and +0.0% along its normal", "values": {"valence_offset_eV": -2.27, "conduction_offset_eV": -0.36, "work_of_separation_J_per_m2": 0.25, "shortest_distance_across_A": 1.79, "interface_dipole_eV": -0.76, "alignment": "staggered (type II), with the lower conduction edge in BaTiO₃ and the higher valence edge in Ba₃As₁₄"}, "standard_errors": {}, "definitions": {"valence_offset_eV": "The film's valence edge less the substrate's.", "conduction_offset_eV": "The film's conduction edge less the substrate's.", "work_of_separation_J_per_m2": "The energy to part the interface into two relaxed slabs, with the film still strained.", "shortest_distance_across_A": "The shortest distance between an atom of the substrate and one of the film.", "interface_dipole_eV": "How far joining raises the film's levels against the substrate's, from where a common vacuum level puts them."}, "search": ["the learned potential PET-MAD, with D3's dispersion, relaxed 32 placings, and has a work of separation of 0.58 J/m² for this one", "Ba₃As₁₄ ends, before relaxing and in one cell of its face, in As, As at 0.8 Å, As at 1.3 Å, BaAs at 1.8 Å (the cut goes through a plane of As₂, and leaves it partly filled, with As)", "BaTiO₃ ends, before relaxing and in one cell of its face, in O, BaTiO at 1.4 Å, O₂ at 2.8 Å (the cut goes through a plane of O₂, and leaves it partly filled, with O)"], "other_endings": [], "bonding": "shortest distance across 1.79 Å (O–As, the film's atom first); contacts within 1.17 times their covalent radii and 0.7 Å of both atoms' shortest: O–As 1.4 per nm² at 1.79 Å, O–Ba 1.4 per nm² at 2.45 Å, Ba–As 2.9 per nm² at 3.39–3.59 Å", "structure": {"cell_A": [[6.878, 0.0, 0.0], [-0.032, 10.067, 0.0], [0.0, 0.0, 64.0]], "symbols": "As As As Ba As As As As Ba As As As As Ba As As As As As As Ba As As As As Ba As As As As Ba As As As As As As Ba As As As As Ba As As As As Ba As As As As As As Ba As As As As Ba As As As As Ba As As As O Ba Ti O O O Ba Ti O O O Ba Ti O O O Ba Ti O O O Ba Ti O O O Ba Ti O O O Ba Ti O O O Ba Ti O O O Ba Ti O O O Ba Ti O O O Ba Ti O O O Ba Ti O O O Ba Ti O O O Ba Ti O O O Ba Ti O O O Ba Ti O O O Ba Ti O O O Ba Ti O O O Ba Ti O O O Ba Ti O O O Ba Ti O O", "substrate_atoms": 68, "positions_from_the_learned_potential_A": [[1.08, 8.62, 7.78], [2.75, 7.13, 8.73], [1.45, 5.11, 9.16], [1.79, 0.87, 9.94], [6.26, 8.39, 9.4], [6.52, 6.11, 10.32], [2.9, 8.13, 10.97], [6.08, 1.9, 11.67], [3.47, 5.04, 11.8], [0.6, 8.01, 11.63], [3.86, 1.78, 12.52], [0.4, 3.76, 12.8], [0.67, 1.39, 13.65], [4.74, 8.78, 13.83], [5.68, 4.77, 14.25], [4.28, 2.82, 14.69], [2.55, 6.35, 14.73], [6.0, 1.32, 15.5], [0.82, 7.85, 15.55], [2.22, 9.81, 15.99], [1.32, 3.75, 16.4], [4.09, 6.43, 16.59], [3.8, 8.79, 17.46], [0.43, 6.8, 17.72], [4.18, 3.16, 18.49], [0.0, 0.0, 18.54], [2.67, 6.9, 18.59], [6.42, 3.27, 19.36], [3.05, 1.28, 19.62], [2.75, 3.64, 20.49], [5.53, 6.32, 20.68], [4.63, 0.26, 21.09], [6.02, 2.22, 21.53], [0.84, 8.75, 21.57], [4.3, 3.71, 22.34], [2.57, 7.25, 22.39], [1.17, 5.29, 22.83], [2.1, 1.28, 23.24], [6.18, 8.67, 23.43], [6.47, 6.31, 24.3], [2.96, 8.3, 24.56], [6.12, 1.87, 25.33], [3.42, 5.03, 25.38], [0.73, 8.2, 25.43], [3.88, 1.77, 26.2], [0.37, 3.76, 26.46], [0.67, 1.39, 27.33], [4.74, 8.78, 27.52], [5.68, 4.77, 27.93], [4.28, 2.82, 28.37], [2.55, 6.35, 28.42], [6.0, 1.32, 29.19], [0.82, 7.85, 29.23], [2.22, 9.81, 29.67], [1.23, 3.81, 30.04], [4.11, 6.37, 30.25], [3.85, 8.75, 31.08], [0.47, 6.87, 31.46], [3.73, 2.54, 32.02], [6.77, 0.13, 32.04], [2.72, 6.88, 32.26], [5.88, 3.27, 32.88], [2.94, 0.69, 33.44], [2.19, 3.0, 33.94], [5.55, 6.55, 34.25], [4.8, 0.02, 34.81], [5.8, 2.2, 35.11], [4.0, 3.83, 35.3], [5.48, 6.93, 56.22], [5.5, 9.47, 55.19], [6.52, 6.32, 54.97], [1.0, 7.67, 55.04], [5.56, 6.9, 53.55], [1.03, 5.15, 53.73], [0.94, 7.84, 52.21], [2.06, 4.6, 52.27], [5.48, 9.4, 52.26], [0.96, 5.22, 50.85], [5.54, 6.89, 50.83], [5.5, 9.54, 49.42], [6.64, 6.29, 49.42], [0.89, 7.73, 49.42], [5.54, 6.9, 48.02], [0.96, 5.22, 48.0], [0.92, 7.86, 46.6], [2.06, 4.61, 46.6], [5.47, 9.41, 46.6], [0.96, 5.22, 45.2], [5.54, 6.89, 45.17], [5.5, 9.54, 43.77], [6.64, 6.29, 43.77], [0.89, 7.73, 43.77], [5.53, 6.91, 42.35], [0.96, 5.25, 42.26], [0.96, 7.85, 40.98], [2.07, 4.56, 40.94], [5.5, 9.39, 40.91], [1.05, 5.11, 39.37], [5.59, 6.89, 39.54], [5.59, 9.45, 38.0], [6.68, 6.27, 38.24], [1.06, 7.61, 38.16], [5.71, 6.71, 36.77], [0.92, 0.21, 56.22], [0.94, 2.76, 55.19], [1.93, 9.67, 54.97], [3.31, 0.96, 55.04], [1.0, 0.19, 53.55], [3.32, 8.51, 53.73], [3.25, 1.13, 52.21], [4.34, 7.95, 52.27], [0.92, 2.69, 52.26], [3.25, 8.57, 50.85], [0.98, 0.18, 50.83], [0.93, 2.83, 49.42], [2.04, 9.64, 49.42], [3.21, 1.02, 49.42], [0.98, 0.18, 48.02], [3.25, 8.57, 48.0], [3.23, 1.15, 46.6], [4.34, 7.96, 46.6], [0.91, 2.69, 46.6], [3.25, 8.57, 45.2], [0.98, 0.18, 45.17], [0.93, 2.83, 43.77], [2.04, 9.64, 43.77], [3.21, 1.02, 43.77], [0.96, 0.22, 42.36], [3.24, 8.6, 42.27], [3.27, 1.11, 41.0], [4.37, 7.95, 40.93], [0.93, 2.68, 40.9], [3.36, 8.49, 39.42], [1.01, 0.17, 39.6], [0.97, 2.68, 37.94], [2.04, 9.66, 38.23], [3.34, 1.0, 38.21], [1.05, 0.07, 36.91], [3.2, 3.57, 56.22], [3.22, 6.12, 55.19], [4.24, 2.96, 54.97], [5.6, 4.31, 55.04], [3.28, 3.54, 53.55], [5.63, 1.79, 53.73], [5.54, 4.49, 52.21], [6.65, 1.24, 52.27], [3.2, 6.04, 52.26], [5.56, 1.86, 50.85], [3.26, 3.54, 50.83], [3.22, 6.19, 49.42], [4.35, 2.93, 49.42], [5.49, 4.37, 49.42], [3.26, 3.54, 48.02], [5.56, 1.86, 48.0], [5.51, 4.51, 46.6], [6.65, 1.25, 46.6], [3.19, 6.05, 46.6], [5.56, 1.86, 45.2], [3.26, 3.54, 45.17], [3.22, 6.19, 43.77], [4.35, 2.93, 43.77], [5.49, 4.37, 43.77], [3.24, 3.57, 42.36], [5.56, 1.89, 42.28], [5.55, 4.48, 40.99], [6.7, 1.21, 40.96], [3.21, 6.02, 40.88], [5.63, 1.79, 39.42], [3.31, 3.51, 39.61], [3.34, 6.08, 38.12], [4.37, 2.83, 38.35], [5.57, 4.23, 38.16], [3.21, 3.55, 36.93]], "relaxed_positions_A": [[1.08, 8.62, 7.78], [2.75, 7.13, 8.73], [1.45, 5.11, 9.16], [1.79, 0.87, 9.94], [6.26, 8.39, 9.4], [6.52, 6.11, 10.32], [2.9, 8.13, 10.97], [6.08, 1.9, 11.67], [3.47, 5.04, 11.8], [0.6, 8.01, 11.63], [3.86, 1.78, 12.52], [0.4, 3.76, 12.8], [0.67, 1.39, 13.65], [4.74, 8.78, 13.83], [5.68, 4.77, 14.25], [4.28, 2.82, 14.69], [2.55, 6.35, 14.73], [6.0, 1.32, 15.5], [0.82, 7.85, 15.55], [2.22, 9.81, 15.99], [1.32, 3.75, 16.4], [4.09, 6.43, 16.59], [3.8, 8.79, 17.46], [0.43, 6.8, 17.72], [4.18, 3.16, 18.49], [0.0, 0.0, 18.54], [2.67, 6.9, 18.59], [6.42, 3.27, 19.36], [3.05, 1.28, 19.62], [2.75, 3.64, 20.49], [5.53, 6.32, 20.68], [4.63, 0.26, 21.09], [6.02, 2.22, 21.53], [0.84, 8.75, 21.57], [4.3, 3.71, 22.34], [2.57, 7.25, 22.39], [1.17, 5.29, 22.83], [2.1, 1.28, 23.24], [6.18, 8.67, 23.43], [6.47, 6.31, 24.3], [2.96, 8.3, 24.56], [6.12, 1.87, 25.33], [3.42, 5.03, 25.38], [0.73, 8.2, 25.43], [3.88, 1.77, 26.2], [0.37, 3.76, 26.46], [0.67, 1.39, 27.33], [4.74, 8.78, 27.52], [5.68, 4.77, 27.93], [4.28, 2.82, 28.37], [2.55, 6.35, 28.42], [6.0, 1.32, 29.19], [0.82, 7.85, 29.23], [2.22, 9.81, 29.67], [1.23, 3.82, 30.09], [4.1, 6.36, 30.25], [3.82, 8.72, 31.1], [0.43, 6.88, 31.45], [3.79, 2.62, 32.03], [6.79, 0.14, 32.08], [2.68, 6.86, 32.27], [5.96, 3.35, 32.89], [3.01, 0.71, 33.41], [2.15, 2.99, 33.9], [5.55, 6.62, 34.33], [4.77, 0.07, 34.85], [5.81, 2.27, 35.09], [3.95, 3.85, 35.3], [5.5, 6.92, 56.22], [5.52, 9.47, 55.19], [6.54, 6.32, 54.96], [1.02, 7.67, 55.04], [5.58, 6.9, 53.55], [1.05, 5.15, 53.73], [0.96, 7.84, 52.21], [2.08, 4.59, 52.27], [5.5, 9.4, 52.26], [0.98, 5.22, 50.85], [5.56, 6.89, 50.82], [5.52, 9.54, 49.42], [6.66, 6.28, 49.42], [0.91, 7.72, 49.42], [5.56, 6.89, 48.02], [0.98, 5.21, 48.0], [0.94, 7.86, 46.59], [2.08, 4.61, 46.59], [5.49, 9.4, 46.59], [0.98, 5.22, 45.19], [5.56, 6.89, 45.17], [5.52, 9.54, 43.77], [6.66, 6.28, 43.77], [0.91, 7.72, 43.77], [5.53, 6.94, 42.36], [0.95, 5.26, 42.28], [0.97, 7.84, 40.98], [2.09, 4.54, 40.97], [5.52, 9.41, 40.92], [1.04, 5.13, 39.36], [5.6, 6.9, 39.55], [5.59, 9.44, 38.07], [6.69, 6.27, 38.25], [1.05, 7.64, 38.17], [5.69, 6.72, 36.78], [0.94, 0.21, 56.22], [0.96, 2.76, 55.19], [1.95, 9.67, 54.96], [3.33, 0.96, 55.04], [1.01, 0.19, 53.55], [3.33, 8.5, 53.73], [3.27, 1.13, 52.21], [4.36, 7.95, 52.27], [0.94, 2.68, 52.26], [3.26, 8.57, 50.85], [1.0, 0.18, 50.82], [0.95, 2.83, 49.42], [2.06, 9.64, 49.42], [3.23, 1.01, 49.42], [1.0, 0.18, 48.02], [3.27, 8.57, 48.0], [3.25, 1.15, 46.59], [4.36, 7.96, 46.59], [0.93, 2.69, 46.59], [3.26, 8.57, 45.19], [1.0, 0.18, 45.17], [0.95, 2.83, 43.77], [2.06, 9.64, 43.77], [3.23, 1.01, 43.77], [0.96, 0.24, 42.37], [3.23, 8.62, 42.29], [3.27, 1.1, 40.99], [4.37, 7.93, 40.95], [0.94, 2.7, 40.9], [3.35, 8.51, 39.42], [1.01, 0.19, 39.61], [0.97, 2.7, 38.01], [2.02, 9.66, 38.22], [3.32, 1.01, 38.19], [1.01, 0.11, 36.93], [3.22, 3.57, 56.22], [3.24, 6.11, 55.19], [4.26, 2.96, 54.96], [5.62, 4.31, 55.04], [3.3, 3.54, 53.55], [5.65, 1.79, 53.73], [5.55, 4.49, 52.21], [6.67, 1.24, 52.27], [3.22, 6.04, 52.26], [5.58, 1.86, 50.85], [3.28, 3.54, 50.82], [3.23, 6.18, 49.42], [4.37, 2.93, 49.42], [5.51, 4.37, 49.42], [3.28, 3.54, 48.02], [5.58, 1.86, 48.0], [5.53, 4.5, 46.59], [6.67, 1.25, 46.59], [3.21, 6.05, 46.59], [5.58, 1.86, 45.19], [3.28, 3.54, 45.17], [3.23, 6.18, 43.77], [4.37, 2.93, 43.77], [5.51, 4.37, 43.77], [3.24, 3.59, 42.36], [5.55, 1.91, 42.29], [5.57, 4.49, 40.99], [6.71, 1.19, 40.99], [3.22, 6.05, 40.89], [5.61, 1.8, 39.42], [3.3, 3.52, 39.6], [3.33, 6.1, 38.14], [4.38, 2.83, 38.36], [5.57, 4.24, 38.16], [3.2, 3.57, 36.91]], "largest_force_eV_per_A": 0.055}, "notes_on_the_results": {"warnings": ["Ba₃As₁₄'s bare levels, and so the dipole, are those of its partly filled plane, and may be far from a real surface's. So may the line-up, where the crystals hardly bond.", "The slab of BaTiO₃ carries a field, by which its levels are put 0.22 eV lower at the interface than in its middle. The values are less sure for that.", "In the slab of BaTiO₃, the elements' potentials have shifted from the bulk's by amounts that differ by 0.35 eV, and their mean places its edges.", "BaTiO₃'s bare levels, and so the dipole, are those of its partly filled plane, and may be far from a real surface's. So may the line-up, where the crystals hardly bond.", "The joined cell has next to no gap in r²SCAN, so the offsets depend on how the states there are filled."]}, "run_times": ["structure search with the learned potential PET-MAD and D3 (173 atoms): 347 s on 16 vCPUs (AMD EPYC).", "r²SCAN+rVV10 potentials and edges of a bulk crystal in our DFT code, 2 runs (5 to 34 atoms): 8 to 16 s each on 16 vCPUs (AMD EPYC, Intel Xeon).", "HSE06 band edges of a bulk crystal in our DFT code (34 atoms): 66 s on 60 vCPUs (Intel Xeon).", "HSE06 band edges of a bulk crystal in our DFT code (5 atoms): 6 s on 16 vCPUs (AMD EPYC).", "r²SCAN+rVV10 relaxation of a slab in our DFT code, 3 runs (68 to 173 atoms): 83 to 1,064 s each on 16 vCPUs (AMD EPYC, Intel Xeon).", "r²SCAN+rVV10 single point of a slab in our DFT code, 3 runs (68 to 173 atoms): 56 to 377 s each on 16 vCPUs (Intel Xeon)."]}